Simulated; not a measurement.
{"film": "amorphous In–Ga–Zn oxide (In:Ga:Zn = 5:1:6)", "defect": "one H in an oxygen vacancy", "series": "Single H atoms in oxygen vacancies in amorphous In–Ga–Zn oxide (In:Ga:Zn = 5:1:6), from site to site", "method": "Plane-wave PAW DFT in our DFT code, at the one k-point (¼, ¼, ¼) and at the film's own fixed lattice. r²SCAN found the structures, with the middle of a smooth cutoff at 330 eV in the searches and then at 540 eV. HSE06, DD-PBE0 and HISS are single points at those structures, at 510 eV. DD-PBE0 has 1/ε∞ = 0.256 of exact exchange, by the film's calculated ε∞, and HISS is a double range-separated hybrid. An even number of electrons was relaxed without spin, and then tested for a lower magnetic state in r²SCAN, but in the hybrids only at saddles with a narrow gap. \"HSE06, relaxed\" is no single point, but has each structure converged again in HSE06. At each charge DFT relaxed starting structures about the site, and for a full shell that stayed there a learned potential proposed more. The lowest form at the site was taken, which needn't be the lowest in the cell. Where hops were searched, it then settled, step by step, into any lower minimum that it reaches with its electrons kept, either over less than 0.2 eV or, if that minimum is no hop away, by a way no higher than its lowest hop. Values are for the settled form unless they say otherwise. Only forms with the H on metal were searched, and a hydroxyl beside trapped electrons may lie lower. Further electrons count as the defect's if a metal within 4.2 Å of the H has a good share of them, so their trap may be a new bond beside it. Some starts at −1 moved metals or an O by 1 to 3 Å to make room for one, and how fast such a form arises is unknown. The learned potential followed up only the first round of those starts, and only where that gave a new or lower form. A hop moves an O or H by over 1.5 Å to another site, or changes what an H is bonded to. It keeps any trapped electrons at every minimum and saddle on its way, and in r²SCAN has a barrier back of at least 0.15 eV. Its barrier is r²SCAN's highest saddle over the start, with no zero-point energy or correction for images. Where it has several, those within 0.1 eV of that one were tested too, and some lower ones, as where its prefactor is large. Its rate adds the waiting time over any of them that lengthens the wait by a quarter or more in some method. An untested one may still be the slowest. A rate is along that one way, and counts no time in any minimum but the start. A hop's end may fall further. A single hop may be undone, so these aren't the activation energies of diffusion. Climbing-image nudged elastic bands (NEBs) ran towards the likeliest neighbouring minima. A saddle was sought at each hump, and any that converged was relaxed down both sides, until saddles, or NEBs with no hump, joined the two ends, or a few rounds had run. The lowest hops found are given, with each sort of end in turn. Rates are from harmonic transition-state theory with quantum modes and no thermal expansion, times Skodje and Truhlar's tunnelling factor for a parabolic barrier. A prefactor is one saddle's rate divided by exp(−barrier/kT), so it includes the zero-point energy, which the barrier leaves out. Every method's rate has r²SCAN's prefactor, in which any other mode within 15 cm⁻¹ of zero counts as 15. The modes are the whole cell's, at the lower cutoff. Structures and charges are r²SCAN's. In, Ga and Zn count as bonded to O within 2.65, 2.35 and 2.5 Å, and to H within 2.45, 2.2 and 2.25. A bond to O is broken or made if it passes that by 0.15 Å on both sides. Coordinates are in Å from the O, the vacant site, the H or the middle of two H.", "film's_making": "The film is modelled by 7 cubic, periodic and stoichiometric cells of 162 atoms, with no surface and no hydrogen of their own. A learned potential cooled each from a melt, at 10 K/ps from 1,900 to 700 K, at no pressure. 1 more of this film's cells was dropped for beginning to crystallise. r²SCAN relaxed the cells to zero pressure, though a cube keeps a shear stress of about 1 GPa, and aged them: it put a vacancy (neutral, and +2) or a proton at each O, or a hydride beside each metal atom, relaxed, undid that and relaxed again, and kept any form that was over 0.04 eV lower with no O–O or metal–metal bond. A wider search can still find lower ones. A sputtered or ALD film isn't made so, and its structure may differ.", "known_errors": "At 34 sites r²SCAN's search was repeated with twice the effort and another seed. Of their 50 lowest barriers, 37 stayed within 0.05 eV. The rest moved by a median of 24%, and three several-fold, mostly as the defect began in another form. At the full cutoff and with opposite finite differences, 12 hops' r²SCAN prefactors moved by 0.08 of a decade (root mean square; 20%), but the harmonic approximation itself wasn't tested. Converged again in cells eight times as large, in r²SCAN at the lower cutoff, 61 barriers moved by 0.10 eV (root mean square; 12% of their mean), and most where the defect rearranges the film widely. Nine more had saddles whose filled level lay over r²SCAN's conduction edge or within 0.3 eV of it, and at least four of those ionised. Even with their electrons kept at the defect, the nine fell by 25% on average (17% in HSE06 at those structures), and two by over 75%. At the same structures, 31 r²SCAN barriers differed in VASP by 0.05 eV (root mean square; 6%). Against the RPA at the same structures, 36 barriers of defects with H were on average 12% lower in r²SCAN, and 7 to 8% in HSE06 and DD-PBE0, while HISS's scattered by 12%. For 24 of bare vacancies, the root mean square difference was 5% in HSE06 and DD-PBE0, 10% in r²SCAN and 14% in HISS.", "lab_check": "We found no measured barrier or rate that is known to be this defect's, so these values are unchecked. Models of films' anneals and transistors' drift that were built on like calculations have missed their tests against measurements.", "cell": {"atoms": "In30 Ga6 Zn36 O90", "side_Å": 12.78, "film's_density_g/cm³": 6.14}, "site": "cell 3, site 79 (In2Zn2), an O that was chosen at random, apart from its cell's others", "charges": [{"charge": "+1", "start": {"vacant_O_site_in_the_perfect_film": {"its_metals_(and_how_many_O_each_has)": "Zn at 1.99 Å (4 O), Zn at 1.99 Å (4 O), In at 2.12 Å (4 O), In at 2.19 Å (5 O)", "Bader_charge_e": -1.28, "electron's_potential_energy_over_the_mean_at_O_eV": -0.07}, "hydrogen_is": "H on metal", "hydrogen": [{"nearest_O_Å": 2.617, "its_metals": "In at 1.89 Å (4 O), Zn at 1.99 Å (3 O), In at 2.40 Å (4 O)", "Bader_charge_e": -0.47}]}, "search": "36 relaxations at neighbouring places, 29 NEBs and 36 saddles", "ionising": "It can give electrons to the conduction band, as it becomes a hydroxyl. In r²SCAN the lowest such way found has its top 1.32 eV over the start. That is only an upper bound, and has no rate, since the band lies well over its true edge at this k-point.", "hops": [{"hop": "from H on metal to a hydroxyl", "saddles_on_the_way": 1, "H_moves_Å": [2.3], "film's_change": {"furthest_move": "In by 0.64 Å", "move_over_0.5_Å": "2 In", "bonds_broken": "2 In–O", "bonds_made": "1 In–O and 1 Zn–O"}, "saddle": {"its_unstable_mode_moves_most": "H", "hydrogen": [{"nearest_O_Å": 1.487, "its_metals": "In at 1.87 Å (3 O), Zn at 2.23 Å (4 O)", "Bader_charge_e": -0.05}], "atoms_within_3.5_Å_of_the_moving_H_xyz": "H 0.00 0.00 0.00; O -0.56 -1.34 0.31; In 1.21 1.15 -0.85; Zn 0.34 -1.07 1.92; Zn -2.26 -1.54 -0.52; O 1.90 -0.05 -2.37; O -2.97 0.25 -0.77; O 1.98 -0.31 2.42; Zn -2.13 1.49 -1.98; O 2.74 -1.79 -0.11; O -0.53 1.37 -2.94; In -0.76 3.13 0.67; O 0.77 3.18 -0.72; Zn -0.38 -3.36 0.46; Zn 1.32 1.46 2.82", "imaginary_wavenumber_cm⁻¹": 963}, "end": {"hydrogen_is": "a hydroxyl", "hydrogen": [{"nearest_O_Å": 0.969, "next_O_Å": 2.62, "between_those_O_Å": 3.59, "nearest_O's_metals": "Zn at 1.97 Å (4 O), Zn at 1.97 Å (4 O), Zn at 2.11 Å (4 O)", "Bader_charge_e": 0.55}], "trapped_electrons": {"of_the_highest_filled_level": "In with 3 O has 22% (and gains 0.76 e), In with 4 O has 4% (and gains 0.18 e), Zn with 4 O has 4% (and gains 0.07 e)", "closest_of_those_metals": "In–In at 3.01 Å, against 3.15 in the perfect film"}}, "end_over_the_start_eV": {"r²SCAN": -0.16, "HSE06": -0.22, "DD-PBE0": -0.2, "HISS": -0.11, "HSE06, relaxed": -0.23}, "barrier_eV": {"r²SCAN": 0.77, "HSE06": 0.78, "DD-PBE0": 0.79, "HISS": 0.91, "HSE06, relaxed": 0.78}, "barrier's_range_across_methods": {"eV": 0.14, "percent_of_their_mean": 17}, "zero-point_change_eV": -0.05, "rates": {"100 °C": {"prefactor_THz": 110.0, "log10_of_the_rate_per_second": {"r²SCAN": 3.6, "HSE06": 3.5, "DD-PBE0": 3.3, "HISS": 1.7, "HSE06, relaxed": 3.5}, "range_in_decades": 1.8, "H's_rate_over_D's": 2.3}, "250 °C": {"prefactor_THz": 59.0, "log10_of_the_rate_per_second": {"r²SCAN": 6.3, "HSE06": 6.2, "DD-PBE0": 6.1, "HISS": 5.0, "HSE06, relaxed": 6.2}, "range_in_decades": 1.3, "H's_rate_over_D's": 1.7}, "400 °C": {"prefactor_THz": 47.0, "log10_of_the_rate_per_second": {"r²SCAN": 7.9, "HSE06": 7.8, "DD-PBE0": 7.7, "HISS": 6.9, "HSE06, relaxed": 7.8}, "range_in_decades": 1.0, "H's_rate_over_D's": 1.6}}}, {"hop": "from H on metal to a hydroxyl", "saddles_on_the_way": 2, "H_moves_Å": [1.58], "film's_change": {"furthest_move": "O by 1.54 Å", "move_over_0.5_Å": "1 O", "bonds_broken": "1 In–O and 1 Zn–O", "bonds_made": "1 Ga–O and 1 Zn–O"}, "saddle": {"its_unstable_mode_moves_most": "H", "hydrogen": [{"nearest_O_Å": 1.427, "next_O_Å": 2.5, "between_those_O_Å": 3.32, "nearest_O's_metals": "Ga at 1.94 Å (5 O), In at 2.09 Å (4 O), Zn at 2.18 Å (4 O)", "its_metals": "Zn at 2.01 Å (3 O), In at 2.04 Å (3 O), In at 2.37 Å (4 O)", "Bader_charge_e": -0.05}], "atoms_within_3.5_Å_of_the_moving_H_xyz": "H 0.00 0.00 0.00; O -1.31 0.56 0.07; Zn 0.60 -1.57 1.11; In 1.62 0.21 -1.22; In -0.23 2.34 0.27; O -0.04 -2.47 -0.37; Zn -1.58 0.64 -2.10; O 1.22 2.27 -1.17; Ga -2.91 -0.50 0.36; Zn 1.73 0.53 2.36; O 0.51 2.14 2.15; Zn -1.69 -2.43 -1.24; O -2.72 -0.83 -1.57; O 2.31 -1.28 1.91; O -0.08 0.46 -3.26; O -0.52 -1.96 2.79", "imaginary_wavenumber_cm⁻¹": 1273}, "end": {"hydrogen_is": "a hydroxyl", "hydrogen": [{"nearest_O_Å": 0.973, "next_O_Å": 2.26, "between_those_O_Å": 2.62, "nearest_O's_metals": "Ga at 1.95 Å (5 O), In at 2.15 Å (4 O)", "Bader_charge_e": 0.55}], "trapped_electrons": {"of_the_highest_filled_level": "In with 3 O has 19% (and gains 0.64 e), Zn with 3 O has 5% (and gains 0.12 e)", "closest_of_those_metals": "In–Zn at 3.05 Å, against 3.42 in the perfect film"}}, "end_over_the_start_eV": {"r²SCAN": 0.14, "HSE06": 0.16, "DD-PBE0": 0.2, "HISS": 0.5}, "barrier_eV": {"r²SCAN": 0.98, "HSE06": 1.02, "DD-PBE0": 1.04, "HISS": 1.26, "HSE06, relaxed": 1.01}, "barrier's_range_across_methods": {"eV": 0.27, "percent_of_their_mean": 26}, "zero-point_change_eV": -0.05, "rates": {"100 °C": {"prefactor_THz": 48.0, "log10_of_the_rate_per_second": {"r²SCAN": 0.4, "HSE06": -0.1, "DD-PBE0": -0.4, "HISS": -3.3, "HSE06, relaxed": 0.0}, "range_in_decades": 3.7, "H's_rate_over_D's": 3.4}, "250 °C": {"prefactor_THz": 17.0, "log10_of_the_rate_per_second": {"r²SCAN": 3.8, "HSE06": 3.4, "DD-PBE0": 3.2, "HISS": 1.1, "HSE06, relaxed": 3.5}, "range_in_decades": 2.6, "H's_rate_over_D's": 2.0}, "400 °C": {"prefactor_THz": 12.0, "log10_of_the_rate_per_second": {"r²SCAN": 5.7, "HSE06": 5.4, "DD-PBE0": 5.3, "HISS": 3.7, "HSE06, relaxed": 5.5}, "range_in_decades": 2.0, "H's_rate_over_D's": 1.7}}, "notes": ["At the end, in r²SCAN, the highest filled level lies over the conduction edge or within 0.3 eV of it, so in a larger cell the band may take its electrons.", "At the end, relaxing in HSE06 led to another structure, with a move of 0.6 Å, so that has no value."]}, {"hop": "H moves among the metals", "saddles_on_the_way": 3, "H_moves_Å": [3.21], "film's_change": {"furthest_move": "O by 2.42 Å", "move_over_0.5_Å": "1 O", "bonds_broken": "1 Zn–O", "bonds_made": "1 Zn–O"}, "saddle": {"its_unstable_mode_moves_most": "H", "hydrogen": [{"nearest_O_Å": 2.418, "its_metals": "In at 1.88 Å (4 O), In at 2.42 Å (4 O)", "Bader_charge_e": -0.44}], "atoms_within_3.5_Å_of_the_moving_H_xyz": "H 0.00 0.00 0.00; In 0.07 -1.59 -0.99; In -2.35 0.47 0.34; O -1.96 -1.13 -0.85; O 2.17 -0.87 -0.77; Zn -0.09 -0.84 2.35; O -1.34 0.70 2.10; O 1.40 0.39 2.16; Ga 2.62 -0.20 0.94; Zn 0.11 2.09 2.04; O 0.46 -2.60 1.82", "imaginary_wavenumber_cm⁻¹": 231}, "end": {"hydrogen_is": "H on metal", "hydrogen": [{"nearest_O_Å": 2.719, "its_metals": "Zn at 1.68 Å (3 O), In at 1.80 Å (4 O)", "Bader_charge_e": -0.43}]}, "end_over_the_start_eV": {"r²SCAN": -0.55, "HSE06": -0.57, "DD-PBE0": -0.57, "HISS": -0.63, "HSE06, relaxed": -0.57}, "barrier_eV": {"r²SCAN": 1.25, "HSE06": 1.21, "DD-PBE0": 1.2, "HISS": 1.16, "HSE06, relaxed": 1.21}, "barrier's_range_across_methods": {"eV": 0.09, "percent_of_their_mean": 8}, "zero-point_change_eV": 0.04, "rates": {"100 °C": {"prefactor_THz": 0.66, "log10_of_the_rate_per_second": {"r²SCAN": -5.1, "HSE06": -4.5, "DD-PBE0": -4.4, "HISS": -3.8, "HSE06, relaxed": -4.5}, "range_in_decades": 1.3, "H's_rate_over_D's": 1.2}, "250 °C": {"prefactor_THz": 0.81, "log10_of_the_rate_per_second": {"r²SCAN": -0.1, "HSE06": 0.2, "DD-PBE0": 0.3, "HISS": 0.8, "HSE06, relaxed": 0.3}, "range_in_decades": 0.9, "H's_rate_over_D's": 1.2}, "400 °C": {"prefactor_THz": 0.89, "log10_of_the_rate_per_second": {"r²SCAN": 2.6, "HSE06": 2.9, "DD-PBE0": 2.9, "HISS": 3.3, "HSE06, relaxed": 2.9}, "range_in_decades": 0.7, "H's_rate_over_D's": 1.2}}}]}], "note_on_the_runs": "A run of rough relaxations has up to four, with the time of all and the steps of the longest.", "run_times": ["rough r²SCAN relaxations of a search, in our DFT code, 9 runs (162 atoms): 427 to 592 s each on 8 vCPUs (AMD EPYC).", "rough r²SCAN bands, with their saddles and descents, in our DFT code, 29 runs (162 atoms): 137 to 2,841 s each on 8 vCPUs (AMD EPYC).", "r²SCAN saddle search and single point, in our DFT code, 4 runs (162 atoms): 278 to 323 s each on 8 vCPUs (AMD EPYC).", "single points in HSE06, DD-PBE0, HISS, with the search for lower states, in our DFT code, 6 runs (162 atoms): 36 to 116 s each on one H200.", "HSE06 saddle search and single point, in our DFT code, 3 runs (162 atoms): 25 to 26 s each on one H200.", "r²SCAN relaxation and single point, in our DFT code, 3 runs (162 atoms): 239 to 417 s each on 8 vCPUs (AMD EPYC).", "HSE06 relaxation and single point, in our DFT code, 3 runs (162 atoms): 22 to 35 s each on one H200.", "the whole cell's rough r²SCAN force constants, by finite differences, in our DFT code, 4 runs (162 atoms): 155 to 177 s each on one H200."]}